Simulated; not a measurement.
{"reaction": "IrCl(CO)3 + H → Ir(CO)3 + HCl", "what": "Abstraction in the gas: H takes Cl from Ir.", "about": "One reaction of two uncharged molecules in the gas. The first is a precursor for atomic layer or chemical vapour deposition, a fragment of one or the product of its earlier exchanges, and the other a co-reactant, etchant, by-product or radical that it may meet. Such reactions run where doses overlap, and are only analogues of those on a surface. The reaction was listed by rule, so the same pair may react faster in another way, and its molecules may never have been made. Each is taken as a monomer, though some, such as BH3 and many of Al's, dimerise. Formulas show which atoms are joined, and no multiple bonds.", "method": {"program": "PySCF 2.15.1, in Gaussian basis sets with density fitting. Elements beyond Kr have scalar-relativistic core potentials, and lighter ones no relativity.", "search": "The learned potential OrbMol-v2 searched each molecule's shapes, conformers and spins. It sought the path from random guesses with the bonds half made, and by drawing the free molecules together, and followed each saddle down on both sides. Isomers of one complex are taken to interconvert freely.", "structures": "The lowest few forms of each molecule and the lowest path's saddles were relaxed in ωB97X-D3(BJ), in def2-TZVP with def2-SVP on C and H. So were that path's intermediates, and the reactants' complex and the deepest one where the potential binds them by over 34 kJ/mol, in one whole spin. That functional also gave the harmonic vibrations (by finite differences), the dipoles, the Mayer bond orders and the Hirshfeld charges, whose free atoms are spherical, spin-restricted Hartree–Fock ones.", "energies": "Single points on those structures in def2-TZVPD, with no counterpoise correction. ωB97M-V is the main method, and each molecule has the spin that is lowest in it. Open shells are unrestricted, and so is a singlet saddle, pair's complex or molecule with a partly filled d shell, where ωB97X-D3(BJ) finds that lower. Those states were tested for stability only in that functional, from which the others start. The d⁰ molecules of Cr, Ru and Os were tested too, unless a doubt says otherwise, but are taken as open shells only where all four functionals prefer that by 8 kJ/mol or more, since exact exchange favours it. Other singlet molecules are restricted and untested. r²SCAN has no exact exchange, and usually puts barriers too low. Spin–orbit coupling is left out, but for the levels of free O, OH and halogen atoms, which are from separate first-order PBE0 runs in our DFT code.", "CCSD(T)": "On restricted Hartree–Fock orbitals with a frozen core, in def2-TZVPP, plus MP2's change on going to def2-QZVPP. It isn't extrapolated to a complete basis. Transition metals' outer s and p shells, and the d shells of Ga to Br and In to I, are correlated in these valence bases with no counterpoise correction, which overbinds their saddles and complexes (by up to 26 kJ/mol, or 39%, in a few tests in MP2).", "thermal_terms": "Ideal gases at 1 bar, of rigid rotors with unscaled harmonic vibrations, each in one conformer. The entropy of modes under about 100 cm⁻¹ is damped by Grimme's formula. All the methods share these terms.", "rates": "Transition-state theory from the free reactants over each saddle, with Eckart's tunnelling. That is in series with their meeting, as hard spheres 5 Å across, and with the products' parting, by detailed balance with such a meeting (or for a single product, with its falling apart at kT/h). They're forward rates, in the limit of high pressure, with any complex in a steady state. An error of 10 kJ/mol changes one eightfold at 300 °C. The shared entropies' error can be tenfold too, and isn't in the spread."}, "known_errors": ["Against measurements on small molecules, ωB97M-V missed three of our five marks. Its reaction enthalpies are off by 7 kJ/mol on average (8%) in 27 cases with no transition metal, which passed, and by 20 (24%) in 14 with one, which missed. Its 16 rates of abstraction are off threefold on average, which passed. Its 12 other rates are off twentyfold, and their changes between like cases by 106%, which missed. The worst are its only two of transition metals: Ti(NMe2)4 with NH3 is ten million times too slow, for no known reason, and Fe(CO)4 with H2, which changes spin, 20,000 times too fast. Its 20 activation energies are off by 7 kJ/mol (42%), which missed. In that order CCSD(T), which lacks that Ti case, is off by 6%, 16%, elevenfold, eightfold and 21%. Four more cases have no calculated rate. Nearly all the rates are of silanes and germanes, and none is of Mo, W, Ru, Rh or Ir, nor of an exchange between centres, a silylation, an addition to an oxo or a transfer of O.", "In 47 random cases with a rate, most of them small, a separate search from other random starts gave one over ten times higher in 1 (2%), by 300,000 times, and over ten times lower in 2.", "DFT refines only the potential's lowest saddle for a stage, unless that fails. "], "molecules": {"IrCl(CO)3": {"spin": "singlet", "reacting_bonds": ["Ir–Cl 2.33 Å, order 0.75"], "charges_e": ["Ir -0.00"], "dipole_D": 2.78, "symmetry_number": 2}, "H": {"spin": "doublet", "dipole_D": 0.0, "symmetry_number": 1}, "Ir(CO)3": {"spin": "doublet", "charges_e": ["Ir -0.07"], "dipole_D": 0.44, "symmetry_number": 2}, "HCl": {"spin": "singlet", "reacting_bonds": ["H–Cl 1.28 Å, order 0.99"], "dipole_D": 1.26, "symmetry_number": 1}}, "reaction_enthalpy_at_298_K_kJ_mol": {"ωB97M-V": -40.1, "PW6B95-D3(BJ)": -45.6, "PBE0-D3(BJ)": -43.2, "r²SCAN-D4": -49.0, "CCSD(T)": -39.8, "range": "9.2 kJ/mol, 21% of their mean size", "signs": "agree"}, "of_which_zero_point_kJ_mol": 10.7, "reaction_entropy_at_298_K_J_mol_K": 46.9, "ωB97M-V_reaction_free_energy_at_1_bar_kJ_mol": {"100 °C": -57.8, "200 °C": -62.6, "300 °C": -67.2, "400 °C": -71.6}, "paths": [{"whole_spin": "doublet", "tries": 264, "path": "The lowest found. A lower one may exist.", "stages": [{"saddle_between": "the reactants' complex and the products' complex, by descents in DFT", "imaginary_mode_cm-1": "535i", "enthalpy_over_the_free_reactants_at_298_K_kJ_mol": {"ωB97M-V": -26.8, "PW6B95-D3(BJ)": -33.7, "PBE0-D3(BJ)": -38.3, "r²SCAN-D4": -50.4, "CCSD(T)": -24.3, "range": "26.1 kJ/mol, 75% of their mean size", "signs": "agree"}, "of_which_zero_point_kJ_mol": 8.9, "entropy_at_298_K_J_mol_K": -92.4, "parting": ["Ir–Cl 2.63 Å, order 0.33"], "forming": ["H–Cl 1.49 Å, order 0.56"], "other_bonds_between_the_two": ["Ir–H 1.85 Å, order 0.32"], "charge_on_the_first_reactants_atoms_e": -0.06, "spin_on_them": 0.93, "structure_Å": "Ir 0.00 0.00 0.00; C -0.35 -1.84 0.32; O -0.53 -2.96 0.37; C 1.92 -0.23 -0.02; O 3.05 -0.39 -0.09; C -1.74 0.33 -0.79; O -2.74 0.50 -1.30; Cl 0.20 2.48 0.85; H 0.36 1.76 -0.44"}], "lowest_complexes_found": [{"what": "the reactants' complex", "enthalpy_over_the_free_reactants_at_298_K_kJ_mol": {"ωB97M-V": -151.2, "PW6B95-D3(BJ)": -144.8, "PBE0-D3(BJ)": -151.1, "r²SCAN-D4": -163.7, "range": "18.9 kJ/mol, 12% of their mean size", "signs": "agree"}, "entropy_at_298_K_J_mol_K": -101.1, "parting": ["Ir–Cl 2.34 Å, order 0.73"], "forming": ["H–Cl 2.93 Å, order 0.00"], "other_bonds_between_the_two": ["Ir–H 1.60 Å, order 0.81"], "charge_on_the_first_reactants_atoms_e": 0.03, "spin_on_them": 0.88}]}], "rates": {"°C": [100, 200, 300, 400], "log10_rate_constant_cm3_per_molecule_and_s": {"ωB97M-V": [-8.7, -8.7, -8.9, -9.0], "PW6B95-D3(BJ)": [-8.7, -8.6, -8.7, -8.8], "PBE0-D3(BJ)": [-8.7, -8.6, -8.6, -8.6], "r²SCAN-D4": [-8.7, -8.6, -8.6, -8.5], "CCSD(T)": [-8.7, -8.8, -9.0, -9.2], "range": [0.0, 0.2, 0.4, 0.7]}, "ωB97M-V_log10_chance_per_collision": [0.0, -0.1, -0.3, -0.5], "ωB97M-V_limited_at_300_°C_by": "a saddle", "ωB97M-V_tunnelling_factor_at_the_highest_saddle": [1.0, 1.0, 1.0, 1.0]}, "doubts": ["An open 5d shell has strong spin–orbit coupling, which is left out, and can move these energies by tens of kJ/mol.", "Some of these results are doubtful; see the notes after them."], "notes_on_the_results": {"doubts": ["Its highest saddle lies below the free reactants in electronic energy, where transition-state theory overstates the rate. No barrier was sought on the way into the complex before it."]}, "run_times": ["search over shapes, conformers and spins, with the learned potential OrbMol-v2, 3 runs (2 to 8 atoms): 10 to 31 s each on 4 vCPUs (AMD EPYC, Intel Xeon).", "ωB97X-D3(BJ) relaxations and vibrations, and single points in four functionals, in PySCF, 2 runs (7 to 8 atoms): 738 to 3,676 s each on 16 vCPUs (AMD EPYC, Intel Xeon).", "ωB97X-D3(BJ) relaxations and vibrations, and single points in four functionals, in PySCF, 2 runs (1 to 2 atoms): 3 to 8 s each on 4 vCPUs (AMD EPYC).", "search for a reaction's path, with the learned potential OrbMol-v2, 2 runs (9 atoms): 143 to 342 s each on 16 vCPUs (AMD EPYC).", "ωB97X-D3(BJ) saddle search and vibrations, and single points in four functionals, in PySCF (9 atoms): 3,503 s on 8 vCPUs (AMD EPYC).", "ωB97X-D3(BJ) relaxation of a complex, its vibrations, and single points in four functionals, in PySCF (9 atoms): 714 s on 8 vCPUs (AMD EPYC).", "CCSD(T) in a triple-zeta basis, and MP2 in that and a quadruple-zeta one, in PySCF (9 atoms): 5,041 s on 32 vCPUs (AMD EPYC).", "CCSD(T) in a triple-zeta basis, and MP2 in that and a quadruple-zeta one, in PySCF, 2 runs (7 to 8 atoms): 1,254 to 3,287 s each on 16 vCPUs (AMD EPYC).", "CCSD(T) in a triple-zeta basis, and MP2 in that and a quadruple-zeta one, in PySCF, 2 runs (1 to 2 atoms): 2 to 4 s each on 4 vCPUs (AMD EPYC)."]}